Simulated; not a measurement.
{"material": "P6₃mc ZnO(10-10) on P-1 HfZrO₄(101) [baddeleyite (-101)]", "family": "junctions of semiconductors and insulators", "design": {"substrate": "HfZrO4", "film": "ZnO", "fit": 1}, "method": "One abrupt interface between two stoichiometric slabs in vacuum, at 0 K, with the film strained to the substrate. Indices are on the axes of each space group's standard setting. Each crystal was relaxed beforehand in r²SCAN+rVV10 in VASP. The learned potential PET-MAD ranked its faces and endings, and with D3 chose the arrangement, and but for magnetic metals and some other magnets set the film's thinning and inner displacements and each slab's far face, which DFT holds as they are. r²SCAN+rVV10 in our DFT code (PAW, 480 eV, dipole correction) relaxed up to 6 Å on each side of the interface, and the same atoms of each slab alone, for up to three pairs of endings. The values are those of the pair with the highest work of separation less the cost of its two cuts, which is the potential's less what the bare slabs gain in DFT. Band edges are those of the unstrained bulk crystals in HSE06, plus any spin–orbit shift from r²SCAN in VASP, lined up by the atoms' potentials in each slab's middle, and followed to the interface along any field there.", "check_against_measurements": {"summary": "The valence offsets were compared with published measurements on 103 pairs, whatever face was measured, and the conduction offsets on 40, many of them derived from measured gaps. They were 0.91 and 0.93 eV off (root mean square). Half of the valence offsets were within 0.38 eV, but 19 missed by over 1 eV, and the worst by 3.9 eV. Sorted afterwards, those with a face that is said to be made neutral by a partly filled plane, or with a warning of a field, did no better than predicting no change, and those with a gap of over 6 eV were about 1.2 eV off. The work and the dipole are unchecked. About a fifth of the library was added after this comparison: most of its magnets, ordered alloys and semimetals, every crystal of over 24 atoms, and those with Pr, Nd or a noble gas.", "properties": {"valence offset": {"bar": "missed, with a mean error in a change of 0.92 eV, against a bar of 0.35 and 1.76 for predicting no change", "least_change_taken_as_resolved": "0.95 eV"}, "conduction offset": {"bar": "missed, with a mean error in a change of 0.70 eV, against a bar of 0.35 and 1.42 for predicting no change", "least_change_taken_as_resolved": "0.95 eV"}}}, "warnings": ["Under this face, HfZrO₄'s ordered cell has planes with unlike shares of Hf and Zr, where a random alloy's are alike. So its bare levels and the values belong to this ordering and ending, and needn't be the alloy's.", "HfZrO₄ is a small ordered cell, which stands for a crystal whose mixed atoms are usually disordered. Its gap and band edges may differ from a random one's by a few tenths of an eV.", "Nothing tests how far the two crystals would react in time, or whether this interface could be grown. Other faces, endings or oxygen contents can give very different values."], "caution": "Some of these results are doubtful; see the notes after them.", "substrate": {"formula": "HfZrO4", "space_group": "P-1", "lattice_lengths_A": [5.118, 5.194, 5.295], "face": "(101)", "cells_in_the_ending": 1, "outer_planes_before_relaxing": "O, HfO at 0.7 Å, HfO at 1.1 Å, O₂ at 1.9 Å (the cut goes through a plane of O₂, and leaves it partly filled, with O)", "on_the_relaxed_bare_face": "each element's outermost atom lies at a depth of 0.0 Å for O, 1.0 Å for Hf and 2.6 Å for Zr", "hse06_gap_eV": 5.37, "r2scan_rvv10_gap_without_spin_orbit_coupling_eV": 4.29, "spin_orbit_coupling_included": true, "bare_ionisation_energy_eV": 7.6, "bare_electron_affinity_eV": 2.23}, "film": {"formula": "ZnO", "space_group": "P6_3mc", "lattice_lengths_A": [3.232, 3.232, 5.202], "face": "(10-10)", "cells_in_the_ending": 1, "outer_planes_before_relaxing": "ZnO, ZnO at 0.9 Å, ZnO at 2.8 Å", "on_the_relaxed_bare_face": "each element's outermost atom lies at a depth of 0.0 Å for O and 0.3 Å for Zn", "note": "The lattice lengths are the unstrained crystal's, and the bare levels the strained film's.", "hse06_gap_eV": 2.52, "r2scan_rvv10_gap_without_spin_orbit_coupling_eV": 1.19, "spin_orbit_coupling_included": true, "bare_ionisation_energy_eV": 6.91, "bare_electron_affinity_eV": 4.39}, "fit": "2 cells of ZnO(10-10) on 1 of HfZrO₄(101), with [0001] along [010], in 35.0 Å² and 124 atoms; the film is strained by +4.2% and −0.2% in the plane and −2.6% along its normal", "values": {"valence_offset_eV": 0.27, "conduction_offset_eV": -2.58, "work_of_separation_J_per_m2": 1.82, "shortest_distance_across_A": 2.0, "interface_dipole_eV": -0.42, "alignment": "straddling (type I), with the lower conduction edge in ZnO and the higher valence edge in ZnO"}, "standard_errors": {}, "definitions": {"valence_offset_eV": "The film's valence edge less the substrate's.", "conduction_offset_eV": "The film's conduction edge less the substrate's.", "work_of_separation_J_per_m2": "The energy to part the interface into two relaxed slabs, with the film still strained.", "shortest_distance_across_A": "The shortest distance between an atom of the substrate and one of the film.", "interface_dipole_eV": "How far joining raises the film's levels against the substrate's, from where a common vacuum level puts them."}, "search": ["the learned potential PET-MAD, with D3's dispersion, relaxed 32 placings of 2 pairs of endings, and has a work of separation of 1.86 J/m² for this one", "HfZrO₄ ends, before relaxing and in one cell of its face, in O, HfO at 0.7 Å, HfO at 1.1 Å, O₂ at 1.9 Å (the cut goes through a plane of O₂, and leaves it partly filled, with O)", "ZnO ends, before relaxing and in one cell of its face, in ZnO, ZnO at 0.9 Å, ZnO at 2.8 Å", "HfZrO₄'s indices are on its ordered cell's axes, and its (101) is the (-101) face of its parent baddeleyite"], "other_endings": ["in the same DFT with HfZrO₄ ending in O, ZrO at 0.7 Å, ZrO at 1.1 Å, O₂ at 1.9 Å (the cut goes through a plane of O₂, and leaves it partly filled, with O), which ranks 0.13 J/m² behind: valence offset +0.25 eV, conduction offset −2.59 eV, dipole −0.31 eV and work of separation 1.69 J/m², with a bare ionisation energy of 7.47 eV for HfZrO₄ and Zn–O nearest across (its joined cell's furthest atom, of O, moved 0.49 Å)"], "bonding": "shortest distance across 2.00 Å (Zn–O, the film's atom first); contacts within 1.17 times their covalent radii and 0.7 Å of both atoms' shortest: Zn–O 2.9 per nm² at 2.00 Å, O–Hf 5.7 per nm² at 2.09–2.16 Å", "structure": {"cell_A": [[5.194, 0.0, 0.0], [0.001, 6.738, 0.0], [0.0, 0.0, 53.76]], "symbols": "O Zr O O Zr O O Hf O O Hf O O Zr O O Zr O O Hf O O Hf O O Zr O O Zr O O Hf O O Hf O O Zr O O Zr O O Hf O O Hf O O Zr O O Zr O O Hf O O Hf O Zn O Zn O Zn O Zn O Zn O Zn O Zn O Zn O Zn O Zn O Zn O Zn O Zn O Zn O Zn O Zn O Zn O Zn O Zn O Zn O Zn O Zn O Zn O Zn O Zn O Zn O Zn O Zn O Zn O Zn O Zn O Zn O", "substrate_atoms": 60, "positions_from_the_learned_potential_A": [[4.85, 0.86, 6.5], [5.08, 5.8, 7.45], [4.02, 3.84, 7.43], [1.3, 4.19, 7.64], [0.15, 2.32, 7.83], [1.01, 0.34, 8.49], [3.56, 6.02, 8.68], [2.81, 4.04, 9.12], [3.92, 2.04, 9.33], [1.41, 2.52, 9.66], [2.45, 0.57, 9.88], [1.79, 5.34, 10.4], [4.36, 4.21, 10.59], [5.02, 2.32, 11.26], [3.99, 0.32, 11.41], [1.32, 0.79, 11.66], [0.27, 5.52, 11.76], [0.92, 3.59, 12.44], [3.5, 2.49, 12.63], [2.85, 0.53, 13.24], [3.89, 5.29, 13.39], [1.4, 5.77, 13.64], [2.43, 3.79, 13.79], [1.78, 1.84, 14.4], [4.37, 0.73, 14.59], [5.01, 5.52, 15.24], [3.96, 3.54, 15.38], [1.31, 4.02, 15.62], [0.26, 2.03, 15.76], [0.9, 0.09, 16.4], [3.49, 5.72, 16.59], [2.84, 3.77, 17.21], [3.88, 1.78, 17.35], [1.38, 2.27, 17.61], [2.42, 0.28, 17.76], [1.77, 5.07, 18.37], [4.35, 3.96, 18.56], [5.0, 2.02, 19.2], [3.95, 0.03, 19.34], [1.3, 0.51, 19.59], [0.25, 5.27, 19.73], [0.89, 3.32, 20.37], [3.48, 2.21, 20.56], [2.82, 0.28, 21.19], [3.88, 5.03, 21.34], [1.36, 5.49, 21.57], [2.4, 3.51, 21.74], [1.69, 1.6, 22.28], [4.22, 0.42, 22.67], [5.01, 5.25, 23.17], [3.93, 3.32, 23.34], [1.32, 3.75, 23.6], [0.22, 1.78, 23.78], [1.04, 6.59, 24.15], [3.78, 5.36, 24.87], [2.79, 3.45, 25.22], [3.91, 1.57, 25.25], [1.41, 1.95, 25.54], [2.5, 0.06, 25.51], [1.56, 4.88, 26.17], [2.32, 3.76, 46.99], [0.48, 3.76, 47.26], [5.08, 5.44, 46.57], [3.09, 5.44, 46.49], [2.46, 5.44, 44.56], [0.49, 5.44, 44.6], [5.09, 3.75, 43.78], [3.09, 3.76, 43.78], [2.47, 3.75, 41.9], [0.48, 3.75, 41.88], [5.07, 5.44, 41.04], [3.08, 5.44, 41.05], [2.47, 5.44, 39.17], [0.48, 5.44, 39.15], [5.07, 3.75, 38.31], [3.08, 3.76, 38.33], [2.47, 3.75, 36.45], [0.48, 3.75, 36.43], [5.07, 5.44, 35.58], [3.08, 5.44, 35.6], [2.47, 5.44, 33.72], [0.48, 5.44, 33.7], [5.07, 3.75, 32.86], [3.08, 3.76, 32.88], [2.48, 3.73, 31.0], [0.5, 3.79, 30.99], [5.11, 2.13, 30.16], [3.12, 2.05, 30.14], [2.47, 5.25, 28.19], [0.46, 5.63, 28.38], [0.16, 3.97, 27.29], [3.44, 3.58, 27.28], [2.32, 0.39, 46.99], [0.48, 0.39, 47.26], [5.07, 2.07, 46.57], [3.09, 2.07, 46.49], [2.46, 2.07, 44.56], [0.49, 2.07, 44.6], [5.09, 0.39, 43.78], [3.09, 0.39, 43.78], [2.47, 0.38, 41.9], [0.48, 0.39, 41.88], [5.07, 2.07, 41.04], [3.08, 2.07, 41.05], [2.47, 2.07, 39.17], [0.48, 2.07, 39.15], [5.07, 0.38, 38.31], [3.08, 0.39, 38.33], [2.47, 0.38, 36.45], [0.48, 0.39, 36.43], [5.07, 2.07, 35.58], [3.08, 2.07, 35.6], [2.47, 2.07, 33.72], [0.48, 2.07, 33.7], [5.07, 0.38, 32.86], [3.08, 0.39, 32.88], [2.48, 0.35, 30.97], [0.49, 0.43, 30.99], [5.04, 5.47, 30.21], [3.06, 5.39, 30.1], [2.56, 2.09, 28.25], [0.6, 2.22, 28.28], [5.01, 0.57, 27.68], [3.06, 0.3, 27.51]], "relaxed_positions_A": [[4.85, 0.86, 6.5], [5.08, 5.8, 7.45], [4.02, 3.84, 7.43], [1.3, 4.19, 7.64], [0.15, 2.32, 7.83], [1.01, 0.34, 8.49], [3.56, 6.02, 8.68], [2.81, 4.04, 9.12], [3.92, 2.04, 9.33], [1.41, 2.52, 9.66], [2.45, 0.57, 9.88], [1.79, 5.34, 10.4], [4.36, 4.21, 10.59], [5.02, 2.32, 11.26], [3.99, 0.32, 11.41], [1.32, 0.79, 11.66], [0.27, 5.52, 11.76], [0.92, 3.59, 12.44], [3.5, 2.49, 12.63], [2.85, 0.53, 13.24], [3.89, 5.29, 13.39], [1.4, 5.77, 13.64], [2.43, 3.79, 13.79], [1.78, 1.84, 14.4], [4.37, 0.73, 14.59], [5.01, 5.52, 15.24], [3.96, 3.54, 15.38], [1.31, 4.02, 15.62], [0.26, 2.03, 15.76], [0.9, 0.09, 16.4], [3.49, 5.72, 16.59], [2.84, 3.77, 17.21], [3.88, 1.78, 17.35], [1.38, 2.27, 17.61], [2.42, 0.28, 17.76], [1.77, 5.07, 18.37], [4.35, 3.96, 18.56], [5.0, 2.02, 19.2], [3.95, 0.03, 19.34], [1.3, 0.51, 19.59], [0.25, 5.27, 19.73], [0.89, 3.32, 20.37], [3.48, 2.21, 20.56], [2.81, 0.27, 21.19], [3.88, 5.02, 21.34], [1.37, 5.49, 21.57], [2.4, 3.5, 21.73], [1.69, 1.59, 22.27], [4.2, 0.42, 22.68], [5.01, 5.24, 23.17], [3.93, 3.31, 23.34], [1.32, 3.74, 23.6], [0.23, 1.77, 23.77], [1.04, 6.57, 24.14], [3.79, 5.35, 24.87], [2.79, 3.45, 25.21], [3.93, 1.57, 25.28], [1.42, 1.93, 25.53], [2.51, 0.05, 25.5], [1.56, 4.88, 26.16], [2.28, 3.79, 46.98], [0.44, 3.79, 47.24], [5.04, 5.47, 46.55], [3.05, 5.47, 46.47], [2.42, 5.47, 44.54], [0.45, 5.47, 44.58], [5.05, 3.78, 43.76], [3.06, 3.79, 43.76], [2.44, 3.78, 41.88], [0.45, 3.78, 41.86], [5.03, 5.47, 41.02], [3.04, 5.47, 41.04], [2.44, 5.47, 39.15], [0.45, 5.47, 39.14], [5.03, 3.78, 38.29], [3.04, 3.79, 38.31], [2.44, 3.78, 36.43], [0.45, 3.78, 36.41], [5.03, 5.47, 35.56], [3.04, 5.47, 35.58], [2.44, 5.47, 33.7], [0.45, 5.47, 33.68], [5.03, 3.78, 32.84], [3.04, 3.79, 32.86], [2.45, 3.76, 30.98], [0.47, 3.82, 30.98], [5.08, 2.15, 30.13], [3.09, 2.08, 30.13], [2.45, 5.27, 28.18], [0.43, 5.69, 28.35], [0.14, 4.01, 27.28], [3.43, 3.59, 27.27], [2.28, 0.42, 46.98], [0.44, 0.42, 47.24], [5.04, 2.1, 46.55], [3.05, 2.1, 46.47], [2.42, 2.1, 44.54], [0.45, 2.1, 44.58], [5.05, 0.42, 43.76], [3.06, 0.42, 43.76], [2.44, 0.41, 41.88], [0.45, 0.42, 41.86], [5.03, 2.1, 41.02], [3.04, 2.1, 41.04], [2.44, 2.1, 39.15], [0.45, 2.1, 39.14], [5.03, 0.41, 38.29], [3.04, 0.42, 38.31], [2.44, 0.41, 36.43], [0.45, 0.42, 36.41], [5.03, 2.1, 35.56], [3.04, 2.1, 35.58], [2.44, 2.1, 33.7], [0.45, 2.1, 33.68], [5.03, 0.41, 32.84], [3.04, 0.42, 32.86], [2.44, 0.38, 30.95], [0.46, 0.46, 30.98], [5.01, 5.5, 30.17], [3.03, 5.41, 30.09], [2.54, 2.1, 28.24], [0.58, 2.25, 28.26], [4.99, 0.62, 27.59], [3.04, 0.31, 27.5]], "largest_force_eV_per_A": 0.057}, "notes_on_the_results": {"warnings": ["HfZrO₄'s bare levels, and so the dipole, are those of its partly filled plane, and may be far from a real surface's. So may the line-up, where the crystals hardly bond."]}, "run_times": ["structure search with the learned potential PET-MAD and D3 (124 atoms): 194 s on 16 vCPUs (Intel Xeon).", "r²SCAN+rVV10 potentials and edges of a bulk crystal in our DFT code, 2 runs (4 to 12 atoms): 4 to 6 s each on 16 vCPUs (AMD EPYC).", "HSE06 band edges of a bulk crystal in our DFT code, 2 runs (4 to 12 atoms): 9 to 13 s each on 16 vCPUs (AMD EPYC, Intel Xeon).", "r²SCAN+rVV10 relaxation of a slab in our DFT code, 5 runs (60 to 124 atoms): 46 to 777 s each on 16 vCPUs (AMD EPYC).", "r²SCAN+rVV10 single point of a slab in our DFT code, 5 runs (60 to 124 atoms): 34 to 152 s each on 16 vCPUs (AMD EPYC)."]}